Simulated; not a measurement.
{"property": "how strain changes a point defect's energies", "host": "β-Si3N4", "formula": "Si3N4", "defect": "Ge on a site of Si", "symbol": "Ge_Si", "method": "Plane-wave PAW DFT, in a supercell of 168 sites with one k-point away from Γ, Gaussian smearing of 0.01 eV and no symmetry, at 0 K and without vibrations, dispersion or spin–orbit coupling. Each charge starts from its own lowest site, structure and spin, which a search of many sites, rebonded shapes and random moves had found in r²SCAN and HSE06, without strain and with an older build. HSE06 relaxed the atoms to 0.005 eV/Å without strain, and to 0.01 at each strain of the series. DD-r²SCAN and r²SCAN each moved the atoms again, without strain. Each method has its own lattice and elastic constants, and its cutoff's middle is 510 eV in HSE06, 570 eV in DD-r²SCAN and 570 eV in r²SCAN. DD-r²SCAN is a dielectric-dependent global hybrid on r²SCAN, whose 24.8% of exact exchange is the inverse of r²SCAN's optical permittivity. Each relaxed cell was searched for lower electronic states. A strained one starts from the unstrained structure and magnetic order, so another form may come lower under strain. Dipoles come from the stress less the perfect supercell's, averaged over the defect's own symmetry. Charged formation energies have Kumagai and Oba's correction, with r²SCAN's static permittivity and its slope in the strain. Their dipoles take the band edge's own slope, in place of the program's estimated offset.", "known_error": "Against measurements, and as a share of their mean size, HSE06 missed the volumes of 12 dopants in Si, Ge, GaAs and diamond by 20% on average, the pressure shifts of 16 levels in Si, Ge, GaAs and InP by 19%, and the traceless dipoles of 6 defects in Si and diamond by 26%, with every clear sign right. Most of those levels' shifts are largely the band's own. No other host was checked, and so no oxide or nitride.", "definitions": "Strain and stress are positive in tension. The conventional cell's a lies along x and its b in the plane of x and y, and tensors are listed as xx, yy, zz, yz, xz and xy. The elastic dipole is minus the formation energy's slope in the strain, with the atoms' chemical potentials fixed. The relaxation volume is that energy's slope in the pressure, where 1 Å³ is 6.24 meV/GPa. It's the crystal's change of volume at a fixed number of sites. An atom's listed neighbours are only its nearest, and may leave out bonds that are over about a tenth longer. A charged defect's values depend on where its electrons go, and have the Fermi level tied to the valence band's top unless they name the conduction band. Where a strain splits either edge, dipoles and slopes take its mean, while the series takes the highest valence state and the lowest conduction one. Under biaxial strain the crystal is a film on the named plane with a free face, and under uniaxial stress a bar along the named direction with free sides, both by linear elasticity. Slopes are for the printed orientation under each equivalent plane or direction. The series takes at each sign the one that lowers the energy most, as if the defect could turn. Each charge is oriented and turned by itself, so the difference of two charges' printed slopes needn't be a level's. The values hold only for the printed form and its copies under the host's symmetry. Any form on an unlike site or along an unlike bond wasn't strained, though it can lie close in energy and have slopes of the other sign.", "notes": [], "host_crystal": {"space_group": "P6_3/m", "a_b_c_Å": {"HSE06": [7.598, 7.598, 2.903], "DD-r²SCAN": [7.566, 7.566, 2.892], "r²SCAN": [7.605, 7.605, 2.906]}, "volume_per_atom_Å3": {"HSE06": 10.36, "DD-r²SCAN": 10.24, "r²SCAN": 10.4}, "bulk_modulus_GPa": {"HSE06": 257, "DD-r²SCAN": 269, "r²SCAN": 254}, "elastic_constants_in_HSE06_GPa": {"C11": 439, "C12": 199, "C13": 116, "C33": 571, "C44": 109, "C66": 120}, "band_gap_eV": {"HSE06": 5.78, "DD-r²SCAN": 7.01, "r²SCAN": 4.99}, "gap_under_pressure_meV_per_GPa": {"HSE06": 13.8, "DD-r²SCAN": 14.1, "r²SCAN": 14.4}, "dipole_to_add_per_unit_charge_for_the_conduction_band_in_HSE06_eV": [-4.3, -4.3, 21.1, 0.0, 0.0, 0.0]}, "states": [{"charge": 0, "net_spin_μB": 0, "structure_in_HSE06": {"point_group_within_0.1_Å": "m", "in_words": "One Ge has 4 N at 1.81 to 1.82 Å, and lies on a site of Si, which in the perfect crystal has 4 neighbours at a mean 1.73 Å.", "nearest_atoms_Å": ["Ge 0.00 0.00 0.00", "N 1.68 0.69 0.00", "N -0.87 0.45 -1.53", "N 0.20 -1.81 0.00", "N -0.87 0.45 1.53"]}, "Bader_charges_and_volumes_in_HSE06": "Ge +2.27 e and 7.8 Å³; the perfect host's N -2.39 e and 15.7 Å³; the perfect host's Si +3.19 e and 3.2 Å³", "elastic_dipole_eV": {"HSE06": [6.5, 6.3, 6.9, 0.0, 0.0, -0.4], "DD-r²SCAN": [6.6, 6.4, 7.0, 0.0, 0.0, -0.4], "r²SCAN": [6.5, 6.3, 6.8, 0.0, 0.0, -0.4]}, "relaxation_volume_Å3": {"HSE06": 4.1, "DD-r²SCAN": 4.0, "r²SCAN": 4.1}, "slopes_of_the_formation_energy": {"meV_per_%_of_biaxial_strain": {"(0 0 1)": {"HSE06": -100, "DD-r²SCAN": -102, "r²SCAN": -102}}, "meV_per_%_of_strain_under_uniaxial_stress": {"[1 0 0]": {"HSE06": -30, "DD-r²SCAN": -31, "r²SCAN": -31}, "[1 1 0]": {"HSE06": -23, "DD-r²SCAN": -24, "r²SCAN": -24}, "[0 1 0]": {"HSE06": -33, "DD-r²SCAN": -33, "r²SCAN": -34}}}}, {"charge": -2, "net_spin_μB": 0, "structure_in_HSE06": {"point_group_within_0.1_Å": "m", "in_words": "One Ge lies between the sites, with 3 N at 1.94 to 2.00 Å. A site of Si, which in the perfect crystal has 4 neighbours at a mean 1.73 Å, is empty, with 4 N at 1.83 to 1.89 Å from its middle.", "nearest_atoms_Å": ["Ge 0.68 0.45 0.00", "N -2.36 -1.16 0.00", "N 0.32 -0.83 1.50", "N 0.32 -0.83 -1.50", "N -0.99 1.42 0.00"]}, "Bader_charges_and_volumes_in_HSE06": "Ge +1.16 e and 15.6 Å³", "elastic_dipole_eV": {"HSE06": [13.4, 12.8, 4.7, 0.0, 0.0, -7.7], "DD-r²SCAN": [13.8, 13.3, 4.3, 0.0, 0.0, -8.2], "r²SCAN": [13.8, 13.1, 4.4, 0.0, 0.0, -7.9]}, "relaxation_volume_Å3": {"HSE06": 6.6, "DD-r²SCAN": 6.4, "r²SCAN": 6.7}, "relaxation_volume_with_the_Fermi_level_at_the_conduction_band_Å3": {"HSE06": 2.1, "DD-r²SCAN": 1.9, "r²SCAN": 2.1}, "slopes_of_the_formation_energy": {"meV_per_%_of_biaxial_strain": {"(0 0 1)": {"HSE06": -242, "DD-r²SCAN": -253, "r²SCAN": -251}}, "meV_per_%_of_strain_under_uniaxial_stress": {"[1 0 0]": {"HSE06": -74, "DD-r²SCAN": -76, "r²SCAN": -77}, "[1 1 0]": {"HSE06": 27, "DD-r²SCAN": 29, "r²SCAN": 27}, "[0 1 0]": {"HSE06": -163, "DD-r²SCAN": -172, "r²SCAN": -167}}}}], "levels": [{"transition": "(0/-2)", "above_the_valence_band_eV": {"HSE06": 4.74, "DD-r²SCAN": 5.38, "r²SCAN": 4.01}, "growth_of_its_distance_from_the_valence_band_meV_per_GPa": {"HSE06": 8, "DD-r²SCAN": 7, "r²SCAN": 8}, "growth_of_its_distance_from_the_conduction_band_meV_per_GPa": {"HSE06": 6, "DD-r²SCAN": 7, "r²SCAN": 6}}], "agreement_of_the_methods": "Each of the defect's volumes and slopes has 3 methods. Of the 13 that aren't close to zero, they agree on every sign, and their range is a median 5% of the largest size. They agree on the order of the charges' volumes.", "series_in_HSE06": {"hydrostatic_pressure": {"volume_change_%": [-1.5, 0.0, 1.5], "pressure_GPa": [3.96, 0.0, -3.74], "band_gap_eV": [5.837, 5.784, 5.731], "charge_0": {"change_in_formation_energy_meV": [100, 0, -98], "mean_distance_from_Ge_to_its_4_nearest_N_Å": [1.808, 1.817, 1.825]}, "charge_-2": {"change_in_formation_energy_meV": [150, 0, -164], "mean_distance_from_Ge_to_its_3_nearest_N_Å": [1.967, 1.977, 1.987]}, "(0/-2)_above_the_valence_band_eV": [4.761, 4.736, 4.703]}, "biaxial_strain_on_(0 0 1)": {"strain_%": [-2.0, -1.0, 0.0, 1.0, 2.0], "stress_GPa": [-12.24, -6.02, 0.0, 5.8, 11.34], "volume_change_per_unit_strain": 1.59, "band_gap_eV": [5.433, 5.61, 5.784, 5.918, 5.763], "rise_of_the_valence_top_beyond_its_mean_slope_meV": [2, 1, 0, 1, 4], "charge_0": {"change_in_formation_energy_meV": [204, 101, 0, -99, -196], "mean_distance_from_Ge_to_its_4_nearest_N_Å": [1.8, 1.808, 1.817, 1.826, 1.835]}, "charge_-2": {"change_in_formation_energy_meV": [419, 226, 0, -258, -549], "mean_distance_from_Ge_to_its_3_nearest_N_Å": [1.96, 1.968, 1.977, 1.985, 1.994]}, "(0/-2)_above_the_valence_band_eV": [4.843, 4.798, 4.736, 4.657, 4.56]}, "uniaxial_stress_along_[1 0 0]_unless_another_is_named": {"strain_%": [-1.0, 0.0, 1.0], "stress_GPa": [-3.38, 0.0, 3.43], "volume_change_per_unit_strain": 0.46, "band_gap_eV": [5.732, 5.784, 5.831], "charge_0": {"direction": ["[1 1 0]", null, "[0 1 0]"], "change_in_formation_energy_meV": [22, 0, -33], "mean_distance_from_Ge_to_its_4_nearest_N_Å": [1.815, 1.817, 1.82]}, "charge_-2": {"direction": ["[1 1 0]", null, "[0 1 0]"], "change_in_formation_energy_meV": [-34, 0, -161], "mean_distance_from_Ge_to_its_3_nearest_N_Å": [1.978, 1.977, 1.983]}, "(0/-2)_above_the_valence_band_eV": [4.708, 4.736, 4.672]}}, "run_times": ["HSE06 relaxation and search for lower states of the perfect supercell, in the DFT code (168 atoms): 25 s on one H200.", "HSE06 relaxation and search for lower states, in the DFT code, 2 runs (168 atoms): 24 to 25 s each on one H200.", "HSE06 relaxations and searches for lower states under strain of the perfect supercell, in the DFT code, 3 runs (168 atoms): 36 to 72 s each on one H200.", "HSE06 relaxations and searches for lower states under strain of the perfect supercell, in the DFT code (168 atoms): 38 s on one H100.", "HSE06 relaxations and searches for lower states under strain, in the DFT code, 2 runs (168 atoms): 138 to 146 s each on one H200.", "DD-r²SCAN relaxation and search for lower states of the perfect supercell, in the DFT code (168 atoms): 33 s on one H100.", "DD-r²SCAN relaxation and search for lower states, in the DFT code, 2 runs (168 atoms): 40 s each on one H200.", "r²SCAN relaxation and search for lower states of the perfect supercell, in the DFT code (168 atoms): 95 s on 8 vCPUs (AMD EPYC).", "r²SCAN relaxation and search for lower states, in the DFT code, 2 runs (168 atoms): 116 to 126 s each on 8 vCPUs (AMD EPYC)."]}